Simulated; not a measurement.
{"formula": "Sr2CuN", "space_group": "Cmcm", "property": "orbital make-up of the electronic states", "method": {"name": "r²SCAN, with Löwdin's projections of the states", "program": "our DFT code", "known_error": "In our tests on 61 crystals, our DFT code and VASP agreed within 0.05 eV on a centre and 1 point on a share nine times in ten, but another choice of orbitals often changes a share by 10 to 60% of itself, and typically moves a centre by 0.1 eV, or by 0.3 for an early metal's d and 0.7 for a metal's p."}, "notes": ["Our DFT code projects the states on free atoms' orbitals, made orthogonal by Löwdin's method, and our own script averages over energy, so counts and shares are approximate.", "A shell's centre is the mean energy of the middle 80% of its filled states, over all its element's atoms, and its marks are the means around their 10% and 90% points. Its count includes its share of the bonds, so a formally empty shell has one too.", "What a shell has below the lowest energy that is counted, as in the 2s bands of N, O and F, is left out, so its count can be short.", "Energies are from the Fermi level, and states are counted down to −12 eV. A shell may have gaps between its marks, so its centre is a mean and needn't be a level. Weight in a distant band can pull a mark far out, and the centre too.", "Densities of states are of both spins, and are converged to about 5%, except beside narrow peaks and in dips. Those at the Fermi level are averaged over about 0.1 eV, so beside a steep edge they take in its tail.", "The rest of the states lies in shells that aren't named, such as most elements' outer s, or in no orbital, as between the atoms. Most metals' empty p shells aren't projected on, so their neighbours' counts and shares take in part of that weight.", "The empty d shell of Sr is projected on for the shares, and not for the counts.", "The d shell of Sr is wide enough to take in part of the neighbours' states, so its weight at the Fermi level can be too high."], "caution": "The crystal's structure or ground state is in some doubt; see the notes after the results.", "structure": {"cell": {"a": 3.799, "b": 19.1, "c": 5.099}, "sites": [["Sr", "4c", 0, 0.0999, 0.25], ["Sr", "4c", 0, 0.2853, 0.25], ["Cu", "4c", 0, 0.4728, 0.25], ["N", "4c", 0, 0.6907, 0.25]], "relaxed_in": "r²SCAN", "starting_structure": "a guess, made by putting other elements into a known structure and scaling its cell"}, "values": {"filled_shells": {"Cu 3d": {"electrons_per_atom": 9.9, "centre_eV": -2.39, "lower_mark_eV": -2.7, "upper_mark_eV": -1.9}, "N 2p": {"electrons_per_atom": 4.8, "centre_eV": -1.18, "lower_mark_eV": -2.0, "upper_mark_eV": -0.7}}, "states_at_the_fermi_level_per_eV_per_atom": 0.11, "mean_states_per_eV_per_atom_in_ranges_from_the_fermi_level": {"−1.5 to 0 eV": 0.84, "−0.3 to 0 eV": 0.14, "0 to 0.3 eV": 0.13, "0 to 1.5 eV": 0.34}, "shares_at_the_fermi_level_percent": {"Sr 4d": 38, "N 2p": 21, "Cu 3d": 4, "the rest": 37}, "states_at_the_fermi_level_per_eV_per_atom_of_its_element": {"Sr 4d": 0.081, "Cu 3d": 0.017, "N 2p": 0.088}}, "ground_state": {"method": "r²SCAN", "program": "our DFT code", "energy_above_hull_meV_per_atom": 165, "magnetic_order": "none"}, "notes_on_the_results": {"notes": ["Within 1.5 eV of the Fermi level the density of states, per eV and atom and averaged over about 0.1 eV, is highest (2.02) at −1.05 eV. It stays above half of that from −1.33 to −0.78 eV. Within 1.5 eV of the Fermi level it is lowest (0.073) at +0.05 eV.", "The remaining notes are on the crystal's structure and ground state.", "The ground state's bands, in r²SCAN, touch or overlap only slightly, and that functional can close a real gap."]}, "run_times": {"this_property": ["Our DFT code, r²SCAN single point with density of states, 2 runs (8 atoms, 700 k-points, 4,212-point k-mesh for the density of states): 37 to 42 s each on 16 vCPUs (AMD EPYC).", "Of these, the runs added for the analysis of the shells (methods run: r²SCAN) used 11 vCPU-minutes.", "Of these, the runs added for the analysis of the Fermi level (methods run: r²SCAN) used 9.9 vCPU-minutes.", "A calculation may also rest on runs that weren't added for it."]}}